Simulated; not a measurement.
{"property": "nucleation of a metal on a surface: a small cluster, flat against heaped", "metal": "Sb", "atoms": 5, "substrate": "bare monoclinic HfO₂(-111)", "series": ["Sb clusters on bare monoclinic HfO₂(-111), by the number of atoms", "Clusters of 5 atoms on bare monoclinic HfO₂(-111), by the metal", "Clusters of 5 Sb atoms, by the substrate"], "slab": "The slab was cut from the bulk crystal, with 3 trilayers, of which the lowest is held. Its back is bare and relaxed. Its cell has 108 atoms.", "method": "Plane-wave PAW DFT, with a dipole correction, a 2×2 k-mesh and 0.03 eV of Gaussian smearing, from which the energies are extrapolated to none. r²SCAN+rVV10 (cutoff 570 eV) chose the structures. PBEsol (510 eV) and rev-vdW-DF2 (510 eV) relaxed those again wherever they give a value, with no wider search. All are on r²SCAN+rVV10's lattice. In the DFT code each final energy had a search for lower electronic states with collinear spins, which doesn't try every magnetic order. There is no spin–orbit, zero-point or thermal term, and no vibrations were calculated. The free atom is in each method's lowest state, which needn't be the real atom's.", "search": "The learned potentials PET-MAD-S v1.6.0 and PET-OMat-S v1.0.0 (with D3) and a third one relaxed 570 random, grown and altered starts, and any that split or came within 4.3 Å of its periodic image was dropped. r²SCAN+rVV10 at 450 eV on a 1×1 k-mesh shifted off Γ began to relax 23 of their low structures, and went on with 8, of which 3 had the full settings. A potential also chose some of the relaxations' steps, but every structure here ends on DFT's own forces (at most 0.06 eV/Å, or 0.08 in the other relaxed methods). In PBEsol the lone adatom is a lower one, at another site or spin than the one that is printed, from a separate search for its diffusion in the same cell. The clusters had no such search, so that is left out of the agreement on the binding's sign.", "definitions": "A cluster is heaped if an atom sits on top of others, or stands over 1.2 Å above one and clearly further from the slab, so an upright one counts. Any other is called flat, and can be tilted, puckered or even three-dimensional. Either may be a saddle. One under which a bond of the slab has parted counts apart, as reacted. Reactions, alloying and defects weren't searched for. But for their difference, the energies are of the lower of flat and heaped, and a positive binding is a gain.", "known_errors": "This method missed our own marks against measurements. In r²SCAN+rVV10, dimers' binding on metals had a median error of 47% (0.09 eV; always guessing the measured median gives 34%), too strong in 6 of 14, with the right sign in 10 of 11 changes over 0.1 eV. Lone atoms' binding, nearly all on metals, had a median error of 26% (0.53 eV; always guessing the measured median gives 15%), too strong in 21 of 26, with the right sign in 48 of 62 changes over 0.1 eV. Whether the flat cluster of six is the lower gave the observed wetting in 50 of 59 pairs, and wrongly said 'wets' in 9 and 'does not wet' in 0, while guessing that metals alone are wetted gets 50. No nitride, silica or passivated face was among these. A search of twice the effort from another seed, on 25 random pairs of this sort, ended over 0.1 eV lower for 8 of 129 structures and as much higher for 1 (by at most 1.2 eV, or 11% of that one's binding against free atoms). It found 6 forms that the first hadn't, and missed 3. With a denser mesh (and a metal one layer thicker) or a wider sheet, the binding per atom of 12 clusters of four against free atoms moved by at most 0.09 eV (2%). Heaped less flat moved by at most 0.11 eV (10% of its mean size), but for one case whose new search missed the lowest heap, by 2.0 eV.", "energies_eV": {"heaped less flat, for the whole cluster (positive if flat is lower)": {"r²SCAN+rVV10": -0.12, "PBEsol": -0.38, "rev-vdW-DF2": -0.13}, "binding per atom, against lone adatoms": {"r²SCAN+rVV10": 1.19, "PBEsol": 1.31, "rev-vdW-DF2": 1.26}, "binding of the last atom, against a lone adatom": {"r²SCAN+rVV10": 0.79, "PBEsol": 0.88, "rev-vdW-DF2": 0.78}, "binding per atom, against free atoms": {"r²SCAN+rVV10": 2.41, "PBEsol": 2.66, "rev-vdW-DF2": 2.51}, "binding against two clusters, of 3 and 2 atoms": {"r²SCAN+rVV10": 0.49, "PBEsol": 0.85, "rev-vdW-DF2": 0.55}}, "agreement_on_the_sign": {"heaped less flat, for the whole cluster (positive if flat is lower)": "all 3 methods agree", "binding per atom, against lone adatoms": "all 2 methods agree"}, "structures_in_r²SCAN+rVV10": {"surface_cell_ang": [[11.87, 0.0], [-4.94, 11.03]], "flat": {"shape": "planar", "raised_atoms": 0, "distances_between_neighbours_ang": [2.7, 2.73, 2.76, 2.81, 2.85], "each_atom's_nearest_in_the_slab_ang": ["Hf 3.27", "O 2.04", "O 3.27", "O 3.15, Hf 3.39", "Hf 3.29"], "heights_over_the_clean_slab's_highest_atom_but_H_ang": [2.11, 2.03, 2.21, 2.31, 1.87], "largest_move_of_a_slab_atom_but_H_ang": 0.24, "bader_charge_e": 0.17, "atoms'_Hirshfeld_moments_muB": [0.0, 0.1, 0.2, 0.5, 0.0], "moment_of_the_cell_muB": 1.0, "highest_filled_and_lowest_empty_level_on_the_mesh_from_the_vacuum_eV": [-5.23, -4.47], "binding_within_the_cluster_lifted_off_and_frozen_eV": 9.36, "binding_of_that_frozen_cluster_to_the_slab_eV": 2.59, "distance_to_its_periodic_image_ang": 7.3, "atoms_from_its_middle_ang": ["Sb 1.20 -2.02 0.00", "Sb 2.34 0.54 -0.08", "Sb -1.49 -1.72 0.11", "Sb 0.13 2.31 0.21", "Sb -2.19 0.89 -0.24"], "nearest_slab_atoms_ang": ["O 2.65 0.85 -2.07", "O -0.08 3.69 -2.62", "O -3.65 -2.78 -2.10", "Hf 0.47 -2.17 -3.19", "Hf -1.99 0.30 -3.47", "Hf 1.00 1.80 -3.04"]}, "heaped": {"shape": "three-dimensional", "raised_atoms": 1, "distances_between_neighbours_ang": [2.79, 2.82, 2.84, 2.87, 2.89, 2.89, 3.35, 3.65], "each_atom's_nearest_in_the_slab_ang": ["O 3.67", "O 2.98, O 2.99, Hf 3.20", "O 2.93, Hf 3.24", "O 2.05", "O 5.30"], "heights_over_the_clean_slab's_highest_atom_but_H_ang": [2.46, 1.66, 1.82, 2.01, 3.98], "largest_move_of_a_slab_atom_but_H_ang": 0.23, "bader_charge_e": 0.17, "atoms'_Hirshfeld_moments_muB": [0.1, 0.3, 0.4, 0.0, 0.0], "moment_of_the_cell_muB": 1.0, "highest_filled_and_lowest_empty_level_on_the_mesh_from_the_vacuum_eV": [-4.24, -3.57], "binding_within_the_cluster_lifted_off_and_frozen_eV": 9.98, "binding_of_that_frozen_cluster_to_the_slab_eV": 2.08, "distance_to_its_periodic_image_ang": 8.1, "atoms_from_its_middle_ang": ["Sb -1.90 0.15 0.07", "Sb -0.35 -2.12 -0.72", "Sb 1.90 0.35 -0.57", "Sb -0.05 2.33 -0.38", "Sb 0.40 -0.71 1.60"], "nearest_slab_atoms_ang": ["O -0.35 2.82 -2.34", "O 2.56 2.02 -2.88", "O -1.04 -4.48 -2.40", "O -1.32 -1.98 -3.55", "Hf 0.67 -1.41 -3.68", "Hf 3.74 0.04 -3.22"]}}, "lone_adatom": {"binding_against_the_free_atom_eV": {"r²SCAN+rVV10": 1.22, "PBEsol": 1.34, "rev-vdW-DF2": 1.24}, "in_r²SCAN+rVV10": {"each_atom's_nearest_in_the_slab_ang": ["O 2.10"], "heights_over_the_clean_slab's_highest_atom_but_H_ang": [1.32], "largest_move_of_a_slab_atom_but_H_ang": 0.4, "bader_charge_e": 0.13, "atoms'_Hirshfeld_moments_muB": [0.8], "moment_of_the_cell_muB": 1.0, "highest_filled_and_lowest_empty_level_on_the_mesh_from_the_vacuum_eV": [-4.77, -3.57]}}, "free_atom's_unpaired_electrons": {"r²SCAN+rVV10": 3.0, "PBEsol": 3.0, "rev-vdW-DF2": 3.0, "HSE06+D3(BJ)": 3.0}, "clean_slab_in_r²SCAN+rVV10": {"band_edges_from_the_vacuum_on_a_2x2_mesh_through_Gamma_eV": [-6.84, -2.35]}, "other_runs": "Those of the lone adatom, the clean slab and the other references are in this pair's record of two atoms, and each smaller cluster's in its own.", "run_times": ["relaxations with a learned potential, and not DFT, 5 runs (113 atoms): 1 to 28 s each on one shared H100.", "search for a cluster's structures on the learned potential PET-MAD-S v1.6.0 (113 atoms): 1,058 s on 8 vCPUs (Intel Xeon).", "search for a cluster's structures on the learned potential PET-OMat-S v1.0.0 (113 atoms): 963 s on 8 vCPUs (Intel Xeon).", "r²SCAN+rVV10 points of a first look at a cluster, in the DFT code, 15 runs (113 atoms): 184 to 1,032 s each on 8 vCPUs (AMD EPYC, Intel Xeon).", "r²SCAN+rVV10 points of a first look at a cluster (first steps chosen on PET-MAD-S v1.6.0, corrected to them), in the DFT code, 4 runs (113 atoms): 176 to 1,105 s each on 8 vCPUs (AMD EPYC, Intel Xeon).", "r²SCAN+rVV10 points of a first look at a cluster (first steps chosen on PET-OMat-S v1.0.0, corrected to them), in the DFT code, 4 runs (113 atoms): 202 to 1,148 s each on 8 vCPUs (AMD EPYC, Intel Xeon).", "r²SCAN+rVV10 points that relax a cluster, in the DFT code, 6 runs (113 atoms): 143 to 352 s each on 8 vCPUs (AMD EPYC, Intel Xeon).", "r²SCAN+rVV10 points that relax a cluster (first steps chosen on PET-OMat-S v1.0.0, corrected to them), in the DFT code (113 atoms): 166 s on 8 vCPUs (AMD EPYC).", "r²SCAN+rVV10 points that relax a cluster (first steps chosen on PET-MAD-S v1.6.0, corrected to them), in the DFT code (113 atoms): 321 s on 8 vCPUs (AMD EPYC).", "r²SCAN+rVV10 points that relax a cluster, with the search for lower states, in the DFT code, 2 runs (113 atoms): 691 to 1,415 s each on 16 vCPUs (AMD EPYC, Intel Xeon 6975P-C).", "r²SCAN+rVV10 points that relax a cluster, with the search for lower states (first steps chosen on PET-MAD-S v1.6.0, corrected to them), in the DFT code (113 atoms): 544 s on 16 vCPUs (AMD EPYC).", "PBEsol points that relax a cluster, with the search for lower states, in the DFT code (113 atoms): 572 s on 16 vCPUs (Intel Xeon).", "rev-vdW-DF2 points that relax a cluster, with the search for lower states, in the DFT code (113 atoms): 764 s on 16 vCPUs (Intel Xeon).", "r²SCAN+rVV10 single points of a cluster lifted off its slab, with the search for lower states, in the DFT code, 2 runs (5 atoms): 202 to 417 s each on 8 vCPUs (AMD EPYC 9755, Intel Xeon).", "PBEsol points that relax a cluster, with the search for lower states (first steps chosen on PET-MAD-S v1.6.0, corrected to them), in the DFT code (113 atoms): 944 s on 16 vCPUs (Intel Xeon).", "rev-vdW-DF2 points that relax a cluster, with the search for lower states (first steps chosen on PET-MAD-S v1.6.0, corrected to them), in the DFT code (113 atoms): 1,541 s on 16 vCPUs (Intel Xeon)."]}